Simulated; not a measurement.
{"material": "amorphous Si₇₁Sc₁₆Mg₁₃ oxide", "family": "silicate, aluminate and oxynitride glasses", "design": {"Al": 0, "Mg": 13, "Sr": 0, "La": 0, "Y": 0, "Sc": 16, "Ta": 0, "Ti": 0, "nitrogen": 0}, "nominal_atomic_percent": {"Si": 25.45, "Sc": 5.74, "Mg": 4.66, "O": 64.16}, "method": "One small cell of this glass, which a learned potential quenched from the melt. r²SCAN in the DFT code relaxed the atoms without spin, in a cell whose volume the potential had set, and HSE06 was run on the result. A gap lies between a cell's highest filled and lowest empty levels at Γ, so tail and defect states count. The formation energy is from the elements' crystals and O₂ and N₂ molecules, with no correction. The quench is many orders of magnitude faster than any real melt's, and the glass has no hydrogen or pores, so a deposited film may be denser or lighter. This composition may crystallise or unmix when it is really melted.", "check_against_measurements": "None of these values has been checked against measurements.", "atoms_in_the_cell": {"Mg": 3, "O": 52, "Sc": 6, "Si": 20}, "shows_crystalline_order": false, "formation_energy_ev_per_atom": -3.052, "r2scan_gap_ev": 4.299, "hse06_gap_ev": 5.554, "relaxation": {"converged": true, "steps": 7, "energy_change_ev": -0.13, "largest_force_left_ev_per_angstrom": 0.045}, "structure_from_the_learned_potential": {"cubic_cell_side_angstrom": 10.461, "positions_angstrom": {"Mg": [[3.37, 4.761, 3.364], [2.235, 2.002, 9.281], [1.809, 7.049, 1.154]], "O": [[3.19, 7.389, 10.093], [4.244, 9.827, 0.15], [4.678, 8.943, 3.952], [1.985, 8.271, 4.216], [1.86, 5.331, 2.102], [8.124, 3.715, 4.224], [1.741, 8.259, 7.139], [6.645, 0.06, 4.374], [6.027, 5.397, 8.121], [10.28, 4.849, 0.488], [10.165, 8.672, 5.595], [5.651, 7.562, 0.697], [0.332, 3.086, 2.375], [9.926, 0.375, 3.514], [3.55, 1.068, 7.589], [7.416, 1.892, 2.611], [5.587, 1.849, 6.046], [3.616, 6.311, 7.376], [4.303, 3.898, 6.779], [0.326, 8.215, 1.753], [10.115, 9.888, 7.866], [4.98, 3.767, 4.173], [5.076, 9.724, 6.372], [8.517, 5.976, 5.521], [4.531, 4.163, 1.608], [3.197, 2.077, 5.17], [5.083, 0.797, 2.272], [4.005, 1.999, 0.019], [1.442, 0.246, 6.136], [3.34, 8.077, 1.954], [1.115, 5.468, 7.302], [1.651, 2.775, 7.154], [6.227, 0.622, 8.197], [2.074, 4.687, 5.114], [0.552, 7.319, 9.893], [10.141, 3.767, 5.769], [6.423, 0.993, 0.161], [9.39, 9.48, 10.301], [7.668, 4.732, 1.26], [0.807, 0.906, 9.681], [8.422, 5.122, 9.172], [7.161, 9.582, 2.042], [3.904, 4.402, 9.32], [3.742, 6.523, 4.185], [6.741, 6.143, 3.429], [6.788, 7.999, 5.344], [7.81, 3.886, 6.891], [8.702, 7.016, 0.539], [8.653, 1.22, 9.157], [6.745, 3.059, 9.098], [2.109, 3.493, 0.353], [8.688, 7.717, 3.474]], "Sc": [[6.592, 4.055, 2.828], [2.315, 6.672, 5.704], [9.337, 2.153, 3.313], [1.965, 6.899, 8.572], [10.353, 8.964, 3.668], [7.189, 7.64, 1.898]], "Si": [[0.978, 4.157, 1.4], [7.272, 4.376, 8.323], [3.781, 3.65, 0.308], [4.469, 5.044, 7.898], [4.223, 8.228, 0.532], [3.446, 7.994, 3.583], [5.113, 0.698, 7.073], [8.632, 4.357, 5.601], [1.142, 4.169, 6.342], [6.65, 0.457, 2.776], [9.922, 0.192, 9.276], [4.912, 0.756, 0.663], [7.708, 6.938, 4.501], [5.848, 9.276, 5.021], [8.754, 5.34, 0.275], [7.083, 1.484, 9.253], [2.401, 1.477, 6.434], [9.975, 8.095, 0.367], [4.574, 2.967, 5.483], [0.613, 9.373, 6.688]]}}, "structure_relaxed_by_dft": {"cubic_cell_side_angstrom": 10.461, "positions_angstrom": {"Mg": [[3.388, 4.761, 3.346], [2.228, 1.926, 9.351], [1.793, 7.048, 1.161]], "O": [[3.166, 7.419, 10.083], [4.266, 9.837, 0.164], [4.713, 8.921, 3.907], [2.018, 8.288, 4.249], [1.885, 5.312, 2.084], [8.117, 3.71, 4.216], [1.77, 8.263, 7.138], [6.635, 0.055, 4.382], [6.063, 5.39, 8.096], [10.304, 4.855, 0.489], [10.185, 8.663, 5.592], [5.607, 7.533, 0.724], [0.37, 3.06, 2.354], [9.915, 0.398, 3.573], [3.528, 1.083, 7.611], [7.415, 1.891, 2.622], [5.586, 1.86, 6.074], [3.645, 6.33, 7.416], [4.3, 3.918, 6.77], [0.307, 8.189, 1.771], [10.121, 9.794, 7.909], [4.98, 3.744, 4.171], [5.016, 9.732, 6.341], [8.52, 5.995, 5.483], [4.519, 4.165, 1.604], [3.191, 2.065, 5.192], [5.069, 0.83, 2.283], [4.003, 1.992, 0.016], [1.409, 0.263, 6.191], [3.308, 8.095, 1.95], [1.135, 5.491, 7.277], [1.631, 2.796, 7.152], [6.176, 0.576, 8.225], [2.116, 4.696, 5.104], [0.541, 7.311, 9.886], [10.174, 3.817, 5.698], [6.432, 1.044, 0.181], [9.369, 9.465, 10.343], [7.722, 4.636, 1.268], [0.758, 0.891, 9.712], [8.436, 5.102, 9.181], [7.112, 9.622, 2.01], [3.958, 4.408, 9.322], [3.745, 6.52, 4.155], [6.752, 6.155, 3.404], [6.743, 7.984, 5.364], [7.873, 3.894, 6.883], [8.696, 6.984, 0.57], [8.634, 1.17, 9.115], [6.764, 3.038, 9.041], [2.112, 3.497, 0.305], [8.614, 7.818, 3.484]], "Sc": [[6.607, 4.08, 2.829], [2.385, 6.675, 5.709], [9.342, 2.145, 3.282], [1.946, 6.92, 8.56], [10.339, 8.991, 3.674], [7.171, 7.69, 1.878]], "Si": [[0.993, 4.145, 1.394], [7.303, 4.372, 8.304], [3.789, 3.652, 0.299], [4.5, 5.053, 7.897], [4.209, 8.235, 0.535], [3.451, 8.001, 3.566], [5.088, 0.695, 7.079], [8.656, 4.386, 5.567], [1.163, 4.194, 6.322], [6.632, 0.477, 2.794], [9.898, 0.145, 9.286], [4.927, 0.766, 0.678], [7.686, 6.969, 4.495], [5.833, 9.269, 5.017], [8.767, 5.313, 0.288], [7.072, 1.464, 9.236], [2.376, 1.488, 6.458], [9.966, 8.071, 0.381], [4.562, 2.966, 5.488], [0.613, 9.351, 6.695]]}}, "run_times": ["a learned potential's quench at 7 K/ps in LAMMPS, 4 melts to a run, 4 runs (399 to 402 atoms): 3,317 to 3,992 s each on 4 vCPUs (AMD EPYC, Intel Xeon).", "a learned potential's quench of 6 small cells in LAMMPS (78 atoms): 178 s on 4 vCPUs (AMD EPYC).", "r²SCAN relaxation, 6 runs (78 to 81 atoms): 31 to 100 s each on 16 vCPUs (Intel Xeon).", "r²SCAN single point, 6 runs (78 to 81 atoms): 7 to 12 s each on 16 vCPUs (Intel Xeon).", "HSE06 single point, 6 runs (78 to 81 atoms): 16 to 39 s each on 16 vCPUs (Intel Xeon)."]}